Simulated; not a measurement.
{"formula": "Na2AgP4O12", "space_group": "C2/c", "property": "magnetic ground state among collinear orders", "method": {"name": "r²SCAN", "program": "dft", "known_error": "On insulators without a U in our tests, it told rightly whether a magnet has a net moment or is an antiferromagnet in 124 of 135, missed measured ordered moments by 0.4 μB on average, and gave an order to 9 of 22 that really have none. Its competing phases and elements may have used any of our builds. Put on one zero, their energies agreed within 0.13 meV per atom in nine of ten, but about one magnetic run in fifty ended in another state."}, "notes": ["The moments are spins alone, and a site's is that within a sphere whose radius is about 0.4 of its atom's shortest bond.", "A label such as O4 counts that element's sites, in the structure's order."], "caution": "Some of these results are doubtful; see the notes after them.", "structure": {"cell": {"a": 9.391, "b": 14.212, "c": 7.807, "beta": 94.24}, "sites": [["Na", "8f", 0.1711, 0.1444, 0.1934], ["Ag", "4e", 0, 0.635, 0.25], ["P", "8f", 0.1079, 0.1616, 0.6223], ["P", "8f", 0.1461, 0.4259, 0.1828], ["O", "4e", 0, 0.3875, 0.25], ["O", "4e", 0, 0.8839, 0.25], ["O", "8f", 0.0503, 0.1479, 0.4428], ["O", "8f", 0.1427, 0.4686, 0.6668], ["O", "8f", 0.1491, 0.2591, 0.684], ["O", "8f", 0.1815, 0.3699, 0.0322], ["O", "8f", 0.244, 0.0956, 0.6545]], "relaxed_in": "r²SCAN", "starting_structure": "a guess, made by putting other elements into another crystal's structure, and relaxing or resizing it with learned potentials"}, "values": {"magnetic_order": "ferromagnetic", "kind_of_order_is_decided_in_this_method": false, "net_moment_μB_per_formula_unit": 1.0, "magnetisation_T": 0.045, "site_moments_μB": {"Ag": 0.54, "O4": 0.08, "O5": 0.08}, "list_of_orders": [{"order": "spins opposed in none of the Ag–Ag pairs at 5.47 Å and all at 6.73 Å", "energy_meV_per_magnetic_atom": -0.2}, {"order": "spins opposed in half of the Ag–Ag pairs at 5.47 Å and half at 6.73 Å", "energy_meV_per_magnetic_atom": -0.1}, {"order": "spins opposed in none of the Ag–Ag pairs at 5.47 Å and half at 6.73 Å", "energy_meV_per_magnetic_atom": -0.1}, {"order": "spins opposed in all of the Ag–Ag pairs at 5.47 Å and none at 6.73 Å", "energy_meV_per_magnetic_atom": -0.1}, {"order": "parallel spins", "energy_meV_per_magnetic_atom": 0}]}, "ground_state": {"method": "r²SCAN", "program": "dft", "energy_above_hull_meV_per_atom": 0}, "notes_on_the_results": {"notes": ["By their coarse meshes of k-points, the list's energies can be several meV off.", "The lowest orders that were compared lie within 1 meV per magnetic atom of each other, so in this method the crystal would order only below about 10 K, if at all, unless other pairs of spins couple more strongly.", "The magnetic order is undecided, since the lowest states are too close to rank with confidence. One of them has opposed spins and no net moment, and the values are for another.", "No state is clearly lower than this one, of those found from ten collinear starts. The list's distances and energies, per Ag, are from rougher runs with fewer k-points, on the structure relaxed from parallel spins. With the full k-points, and relaxed only where that promised a gain, the best other state lies 0.2 meV per Ag lower. That is so slight that parallel spins are shown by convention. The gap depends on the order: in r²SCAN and on the same k-points, another state, with opposed spins and no net moment, has a gap that is 0.10 eV wider. The list leaves out further states, from 0.0 up.", "Without a U, the gap in r²SCAN of a compound with moments on an open d shell can be several times too narrow."]}}